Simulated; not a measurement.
{"material": "Pm-3m HoMg(100) on P6₃/mmc MoS₂(0001)", "family": "metals on semiconductors and insulators", "design": {"substrate": "MoS2", "film": "HoMg", "fit": 1}, "method": "One abrupt interface between two stoichiometric slabs in vacuum, at 0 K, with the film strained to the substrate. Indices are on the axes of each space group's standard setting. Each crystal was relaxed beforehand in r²SCAN+rVV10 in VASP. The learned potential PET-MAD ranked its faces and endings, and with D3 chose the arrangement, and but for magnetic metals and some other magnets set the film's thinning and inner displacements and each slab's far face, which DFT holds as they are. r²SCAN+rVV10 in our DFT code (PAW, 480 eV, dipole correction) relaxed up to 6 Å on each side of the interface, and the same atoms of each slab alone, for up to three pairs of endings. The values are those of the pair with the highest work of separation less the cost of its two cuts, which is the potential's less what the bare slabs gain in DFT. Band edges are those of the unstrained bulk crystals in HSE06, plus any spin–orbit shift from r²SCAN in VASP, lined up by the atoms' potentials in each slab's middle, and followed to the interface along any field there.", "check_against_measurements": {"summary": "The barriers were compared with published measurements on 249 pairs, whatever face was measured and with a pair's two barriers related by its measured gap, and were 0.45 eV off for electrons and 0.53 for holes (root mean square), with the largest misses on wide gaps. Their differences between two substrates under one metal beat predicting none, though for electrons only narrowly without the gaps of over 5 eV, but those between two metals on one substrate didn't: they were 0.44 eV off against 0.38, though 70% of those measured at 0.2 eV or more had the right sign. The works were compared with those of 62 pairs, mostly from liquid drops on ceramics or glass and then raised by 28% (the median by which the solid metals' calculated surface energies exceed their liquids' measured surface tensions), and were 0.76 J/m² too high on average, most of all on nitrides, SiC and diamond, and their differences were worse than predicting none (1.04 against 0.54 J/m²). The dipole is unchecked. Where two metals' barriers were calculated to differ by 0.65 eV or more, the measured difference was typically a third of that, so a ranking of metals is the calculation's, and may not hold in real contacts. The 25 electron barriers that were calculated at 0.6 eV or less, with 1.5 eV or more for holes, were 0.5 eV too low on average. About a fifth of the library was added after this comparison: most of its magnets, ordered alloys and semimetals, every crystal of over 24 atoms, and those with Pr, Nd or a noble gas. Eleven electron barriers with those metals, seven of them Cr's, were then 0.77 eV off, or 0.43 without Cr on BN, which was 2.2 eV too low. Three more were stopped unfinished.", "properties": {"electron barrier": {"bar": "missed, with an error in a change of substrate of 0.63 eV, against a bar of 0.40 and 1.31 for predicting no change", "least_change_taken_as_resolved": "0.65 eV"}, "hole barrier": {"bar": "missed, with an error in a change of substrate of 0.80 eV, against a bar of 0.40 and 1.71 for predicting no change", "least_change_taken_as_resolved": "0.8 eV"}}, "failed": {"a barrier's change between two metals on one substrate": "an error of 0.44 eV, against a bar of 0.40 and 0.38 for predicting no change", "work of separation": "an error in a change of 1.04 J/m², against a bar of 0.45 and 0.54 for predicting no change"}}, "known_limit": "Against measurements of liquid metals on crystals with a gap, this method's works of separation did worse than predicting no change. They are those of ideal, clean faces, and can be many times the measured ones, above all on diamond, SiC and nitrides. Where our DFT code holds a lanthanide's 4f shell in the core, it uses pslibrary's PAW files with an added f projector. That projector was set by agreement with VASP, so a repeat in VASP isn't wholly independent.", "warnings": ["The 4f electrons of Ho are held in the core, as for a trivalent atom, by pslibrary's PAW files with an added f projector that was set by agreement with VASP.", "Nothing tests how far the two crystals would react in time, or whether this interface could be grown. Other faces, endings or oxygen contents can give very different values."], "substrate": {"formula": "MoS2", "space_group": "P6_3/mmc", "lattice_lengths_A": [3.175, 3.175, 12.402], "face": "(0001)", "cells_in_the_ending": 1, "outer_planes_before_relaxing": "S, Mo at 1.6 Å", "on_the_relaxed_bare_face": "each element's outermost atom lies at a depth of 0.0 Å for S and 1.6 Å for Mo", "hse06_gap_eV": 1.45, "r2scan_rvv10_gap_without_spin_orbit_coupling_eV": 1.01, "spin_orbit_coupling_included": true, "bare_ionisation_energy_eV": 5.73, "bare_electron_affinity_eV": 4.29}, "film": {"formula": "HoMg", "space_group": "Pm-3m", "lattice_lengths_A": [3.764, 3.764, 3.764], "face": "(100)", "cells_in_the_ending": 1, "outer_planes_before_relaxing": "Ho, Mg at 1.9 Å", "on_the_relaxed_bare_face": "each element's outermost atom lies at a depth of 0.0 Å for Ho and 1.8 Å for Mg", "note": "The lattice lengths are the unstrained crystal's, and the bare levels the strained film's.", "bare_work_function_eV": 3.03}, "fit": "3 cells of HoMg(100) on 5 of MoS₂(0001), with [011] along [1-100], in 43.6 Å² and 84 atoms; the film is strained by +3.3% and −0.6% in the plane and −1.4% along its normal", "values": {"electron_barrier_eV": 0.53, "hole_barrier_eV": 0.92, "work_of_separation_J_per_m2": 1.82, "shortest_distance_across_A": 2.62, "interface_dipole_eV": -1.78}, "standard_errors": {}, "definitions": {"electron_barrier_eV": "The substrate's conduction edge less the Fermi level.", "hole_barrier_eV": "The Fermi level less the substrate's valence edge.", "work_of_separation_J_per_m2": "The energy to part the interface into two relaxed slabs, with the film still strained.", "shortest_distance_across_A": "The shortest distance between an atom of the substrate and one of the film.", "interface_dipole_eV": "How far joining raises the film's levels against the substrate's, from where a common vacuum level puts them."}, "search": ["the learned potential PET-MAD, with D3's dispersion, relaxed 32 placings of 2 pairs of endings, and has a work of separation of 2.09 J/m² for this one", "MoS₂ ends, before relaxing and in one cell of its face, in S, Mo at 1.6 Å", "HoMg ends, before relaxing and in one cell of its face, in Ho, Mg at 1.9 Å", "the potential has no spin, and was given Y in place of Ho"], "other_endings": ["in the same DFT with HoMg ending in Mg, Ho at 1.9 Å, which ranks 1.20 J/m² behind: electron barrier 0.49 eV, hole barrier 0.96 eV, dipole −1.17 eV and work of separation 0.64 J/m², with a bare work function of 3.60 eV for HoMg and Mg–S nearest across (its joined cell's furthest atom, of Mg, moved 0.18 Å)"], "bonding": "shortest distance across 2.62 Å (Ho–S, the film's atom first); contacts within 1.17 times their covalent radii and 0.7 Å of both atoms' shortest: Ho–S 20.6 per nm² at 2.62–2.93 Å", "structure": {"cell_A": [[0.0, 5.499, 0.0], [-7.937, -2.749, 0.0], [0.0, 0.0, 50.4]], "symbols": "S Mo S S Mo S S Mo S S Mo S S Mo S S Mo S S Mo S S Mo S S Mo S S Mo S S Mo S S Mo S S Mo S S Mo S S Mo S S Mo S S Mo S S Mo S S Mo S S Mo S Mg Ho Mg Ho Mg Ho Mg Ho Mg Ho Mg Ho Mg Ho Mg Ho Mg Ho Mg Ho Mg Ho Mg Ho", "substrate_atoms": 60, "positions_from_the_learned_potential_A": [[-4.76, 0.92, 6.75], [-6.35, 1.83, 8.31], [-4.76, 0.92, 9.86], [-6.35, 1.83, 12.91], [-4.76, 0.92, 14.47], [-6.35, 1.83, 16.03], [-4.76, 0.92, 19.12], [-6.35, 1.83, 20.67], [-4.76, 0.92, 22.23], [-6.37, 1.83, 25.16], [-4.76, 0.93, 26.7], [-6.27, 1.86, 28.35], [-1.59, 0.92, 6.75], [-3.18, 1.83, 8.31], [-1.59, 0.92, 9.86], [-3.17, 1.83, 12.91], [-1.59, 0.92, 14.47], [-3.17, 1.83, 16.03], [-1.59, 0.92, 19.12], [-3.17, 1.83, 20.67], [-1.59, 0.92, 22.23], [-3.15, 1.83, 25.16], [-1.6, 0.91, 26.79], [-3.25, 1.87, 28.35], [-3.18, 3.67, 6.75], [-4.76, -0.92, 8.31], [-3.18, 3.67, 9.86], [-4.76, -0.92, 12.91], [-3.17, 3.67, 14.47], [-4.76, -0.92, 16.03], [-3.17, 3.67, 19.12], [-4.76, -0.92, 20.67], [-3.17, 3.67, 22.23], [-4.76, -0.92, 25.15], [-3.16, 3.66, 26.73], [-4.76, -0.86, 28.25], [-6.35, -1.83, 6.75], [-0.0, 1.83, 8.31], [-6.35, -1.83, 9.86], [-0.0, 1.83, 12.91], [-6.35, -1.83, 14.47], [-0.0, 1.83, 16.03], [-6.35, -1.83, 19.12], [-0.0, 1.83, 20.67], [-6.35, -1.83, 22.23], [-0.02, 1.83, 25.2], [-6.36, -1.84, 26.73], [-0.0, 1.77, 28.38], [-0.0, 3.67, 6.75], [-1.59, 4.58, 8.31], [-0.0, 3.67, 9.86], [-1.59, 4.58, 12.91], [-0.0, 3.67, 14.47], [-1.59, 4.58, 16.03], [-0.0, 3.67, 19.12], [-1.59, 4.58, 20.67], [-0.0, 3.67, 22.23], [-1.56, 4.58, 25.2], [-7.91, 0.91, 26.79], [-1.58, 4.52, 28.38], [-7.42, -2.16, 43.65], [-7.42, 0.59, 41.71], [-7.42, -2.15, 39.81], [-7.42, 0.59, 37.95], [-7.42, -2.15, 36.09], [-7.42, 0.61, 34.2], [-7.39, -2.1, 32.37], [-7.56, 0.71, 30.39], [-4.77, 0.59, 43.65], [-4.77, 3.34, 41.71], [-4.77, 0.6, 39.81], [-4.77, 3.34, 37.95], [-4.77, 0.59, 36.09], [-4.77, 3.3, 34.23], [-4.78, 0.48, 32.32], [-4.78, 3.16, 30.48], [-2.13, 3.34, 43.65], [-2.13, 0.59, 41.71], [-2.13, 3.34, 39.81], [-2.13, 0.59, 37.95], [-2.13, 3.34, 36.09], [-2.13, 0.62, 34.2], [-2.16, 3.4, 32.37], [-1.99, 0.71, 30.39]], "relaxed_positions_A": [[-4.76, 0.92, 6.75], [-6.35, 1.83, 8.31], [-4.76, 0.92, 9.86], [-6.35, 1.83, 12.91], [-4.76, 0.92, 14.47], [-6.35, 1.83, 16.03], [-4.76, 0.92, 19.12], [-6.35, 1.83, 20.67], [-4.76, 0.92, 22.23], [-6.38, 1.84, 25.29], [-4.77, 0.9, 26.78], [-6.25, 1.89, 28.45], [-1.59, 0.92, 6.75], [-3.18, 1.83, 8.31], [-1.59, 0.92, 9.86], [-3.17, 1.83, 12.91], [-1.59, 0.92, 14.47], [-3.17, 1.83, 16.03], [-1.59, 0.92, 19.12], [-3.17, 1.83, 20.67], [-1.59, 0.92, 22.23], [-3.15, 1.84, 25.29], [-1.61, 0.91, 26.89], [-3.28, 1.88, 28.45], [-3.18, 3.67, 6.75], [-4.76, -0.92, 8.31], [-3.18, 3.67, 9.86], [-4.76, -0.92, 12.91], [-3.17, 3.67, 14.47], [-4.76, -0.92, 16.03], [-3.17, 3.67, 19.12], [-4.76, -0.92, 20.67], [-3.17, 3.67, 22.23], [-4.76, -0.93, 25.23], [-3.18, 3.69, 26.82], [-4.77, -0.83, 28.38], [-6.35, -1.83, 6.75], [-0.0, 1.83, 8.31], [-6.35, -1.83, 9.86], [0.0, 1.83, 12.91], [-6.35, -1.83, 14.47], [0.0, 1.83, 16.03], [-6.35, -1.83, 19.12], [0.0, 1.83, 20.67], [-6.35, -1.83, 22.23], [-0.05, 1.84, 25.33], [-6.36, -1.8, 26.81], [-0.0, 1.74, 28.55], [-0.0, 3.67, 6.75], [-1.59, 4.58, 8.31], [-0.0, 3.67, 9.86], [-1.59, 4.58, 12.91], [0.0, 3.67, 14.47], [-1.59, 4.58, 16.03], [0.0, 3.67, 19.12], [-1.59, 4.58, 20.67], [0.0, 3.67, 22.23], [-1.55, 4.59, 25.33], [-7.92, 0.91, 26.89], [-1.59, 4.48, 28.55], [-7.41, -2.18, 43.61], [-7.41, 0.57, 41.67], [-7.41, -2.17, 39.77], [-7.41, 0.57, 37.91], [-7.41, -2.17, 36.05], [-7.42, 0.61, 34.19], [-7.37, -2.1, 32.42], [-7.55, 0.74, 30.47], [-4.76, 0.57, 43.61], [-4.76, 3.32, 41.67], [-4.76, 0.57, 39.77], [-4.76, 3.32, 37.91], [-4.76, 0.57, 36.05], [-4.76, 3.26, 34.23], [-4.76, 0.46, 32.34], [-4.76, 3.17, 30.53], [-2.12, 3.32, 43.61], [-2.12, 0.57, 41.67], [-2.12, 3.32, 39.77], [-2.12, 0.57, 37.91], [-2.12, 3.32, 36.05], [-2.11, 0.61, 34.19], [-2.15, 3.4, 32.42], [-1.97, 0.74, 30.47]], "largest_force_eV_per_A": 0.069}, "run_times": ["structure search with the learned potential PET-MAD and D3 (84 atoms): 110 s on 16 vCPUs (Intel Xeon).", "r²SCAN+rVV10 potentials and edges of a bulk crystal in our DFT code (6 atoms): 5 s on 16 vCPUs (Intel Xeon).", "HSE06 band edges of a bulk crystal in our DFT code (6 atoms): 6 s on 16 vCPUs (AMD EPYC).", "r²SCAN+rVV10 relaxation of a slab in our DFT code, 5 runs (24 to 84 atoms): 29 to 670 s each on 16 vCPUs (Intel Xeon).", "r²SCAN+rVV10 single point of a slab in our DFT code, 5 runs (24 to 84 atoms): 33 to 338 s each on 16 vCPUs (Intel Xeon)."]}